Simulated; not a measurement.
{"subject": "Diffusion of Mo in place of Ni, with one Ni vacancy, along the (110) twin boundary of NiSi (MnP type)", "series": ["Vacancies, alone or with a guest, diffusing along the (110) twin boundary of NiSi (MnP type), in which the moving element changes", "Diffusion of Mo in place of Ni, with one Ni vacancy, along grain boundaries of NiSi (MnP type), in which the boundary changes"], "method": "Plane-wave PAW r²SCAN, at a cutoff of 480 eV, with no spin–orbit coupling, zero-point energy, tunnelling or entropy. The periodic cell has 144 sites and one defect, 8.3 Å from its images. Its size is fixed, as are the atoms at its second boundary, 12.5 Å away. The perfect crystal's cell has 96 sites, and meshes that are about as dense. A learned potential proposed the defect's forms and the hops between them, some of several atoms at once, within about 4.5 Å of the boundary. An optimiser of ours then relaxed on r²SCAN's forces the forms that might be lowest, and the forms and saddles of the lowest routes, aiming at 0.03 eV/Å, on 6 k-points and with a Gaussian smearing of 0.25 eV. Those runs had no spin. It passed by those of the host's hops that the potential, corrected by the case's DFT results, put about 0.3 eV or more under their route's top. Hops in which atoms pass from site to site in a ring round the cell, or that take an antisite about half its width from the rest of the defect, were left out. Each relaxed hop was traced from end to end, in steps that move no atom by more than about 1 Å, so a short one may have no points but its ends and its top. No frequencies were calculated. Each energy is a single point on 36 k-points, with a search for lower electronic states, extrapolated from a smearing of 0.15 eV. There the program solves a few k-points and interpolates to the rest, and the search's trials take a coarser mesh. The other methods are such single points on r²SCAN's deciding structures, on 36 k-points, scaled to their own volume of NiSi: PBEsol (360 eV, lengths × 0.9978) and RPBE (360 eV, lengths × 1.0162). Lengths, charges and moments are r²SCAN's. A route is a chain of hops that carries Mo on without end, at least partly along the named direction, and its migration barrier is its highest point over that defect's lowest form. A guest and its vacancy or extra atom travel together, within about half the cell's width, so routes on which they part are left out. Of the host's atoms only Ni was sent from site to site, so forms and routes with antisites weren't sought, though any that turned up count. They could raise or lower the barrier. Each migration barrier counts from the lowest state in its own cell, so where the boundary binds the mover it can have a higher one than the crystal and still carry more.", "known_errors": "In random cases without a gap, a second search, twice as hard and on another potential, changed the easiest direction's value by 0.03 eV on average (2% of the mean value), and by over 0.1 eV in 4 of 32, and the other direction's by 0.02 eV on average (1% of the mean value), and by over 0.1 eV in 3 of 32. In tests, mostly of metals' grain boundaries, a new search in a cell of about twice the area changed the easiest direction's value by 0.15 eV on average (8% of the mean value), and by over 0.1 eV in 7 of 12, and the other direction's by 0.13 eV on average (6% of the mean value), and by over 0.1 eV in 3 of 11. One ordered boundary or interface at 0 K isn't a real one, which is more disordered and has many routes. ", "lab_check": "Too few measurements could be compared to pass or fail our migration barriers in conducting compounds. The mean error of r²SCAN was 1.56 eV for 3 loosely measured activation energies of guests in films of TiN (205% of their size, with all of ours too high). Such measurements disagree widely, and a film may have open gaps between its grains.", "clean_boundary": {"method": "r²SCAN", "crystal": "MnP type", "disorientation_deg": 66.63, "energy_J_m2": 0.647, "excess_volume_A": -0.05, "work_of_separation_J_m2": 3.24, "roomiest_hole_radius_A": 1.94, "roomiest_hole_radius_in_the_bulk_A": 1.93, "repeat_in_coincidence_cells": 1, "found_by": "A search of 999 trials on interatomic potentials, ranked by the learned PET-MAD, varied the grains' slide, the boundary's number of atoms and its repeat, at the crystal's composition. r²SCAN relaxed the lowest candidates, and this is the lowest of those that ended soundly, or the simplest that ties with it."}, "in_the_perfect_crystal": [{"defect": "Mo in place of Ni, with one Ni vacancy", "searched": {"PET-MAD": {"starts": 44, "forms": 30, "paths": 76}, "r²SCAN": {"forms": 13, "paths": 2, "further_tops_looked_at": 3}}, "forms": [{"form": "A", "Mo": {"neighbours_A": {"Si": [2.36, 2.42, 2.44, 2.46, 2.48, 2.51], "Ni": [2.67, 2.74, 2.79]}, "next_atom_beyond_those_A": 3.02, "Voronoi_volume_A3": 13.3, "from_the_nearest_Ni_site_A": 0.24, "Bader_charge_e": 0.13}, "emptiest_Ni_site_before_it_was_emptied": {"neighbours_A": {"Si": [2.26, 2.31, 2.31, 2.36, 2.39, 2.39], "Ni": [2.64, 2.64, 2.69, 2.69]}, "next_atom_beyond_those_A": 3.34, "Voronoi_volume_A3": 11.5}, "nearest_atom_to_that_site_now_A": 2.05, "Mo_to_that_A": 2.47, "over_the_lowest_form_eV": {"r²SCAN": 0.0}}, {"form": "B", "Mo": {"neighbours_A": {"Si": [2.35, 2.45, 2.45, 2.47, 2.47, 2.49], "Ni": [2.67, 2.69, 2.71, 2.8]}, "next_atom_beyond_those_A": 3.17, "Voronoi_volume_A3": 12.8, "from_the_nearest_Ni_site_A": 0.19, "Bader_charge_e": 0.18}, "emptiest_Ni_site_before_it_was_emptied": {"neighbours_A": {"Si": [2.26, 2.31, 2.31, 2.36, 2.39, 2.39], "Ni": [2.64, 2.64, 2.69, 2.69]}, "next_atom_beyond_those_A": 3.34, "Voronoi_volume_A3": 11.5}, "nearest_atom_to_that_site_now_A": 2.08, "Mo_to_that_A": 3.91, "over_the_lowest_form_eV": {"r²SCAN": 0.04}}, {"form": "C", "Mo": {"neighbours_A": {"Si": [2.35, 2.44, 2.45, 2.46, 2.47, 2.52], "Ni": [2.69, 2.72, 2.73, 2.76]}, "next_atom_beyond_those_A": 3.18, "Voronoi_volume_A3": 12.9, "from_the_nearest_Ni_site_A": 0.13, "Bader_charge_e": 0.17}, "emptiest_Ni_site_before_it_was_emptied": {"neighbours_A": {"Si": [2.26, 2.31, 2.31, 2.36, 2.39, 2.39], "Ni": [2.64, 2.64, 2.69, 2.69]}, "next_atom_beyond_those_A": 3.34, "Voronoi_volume_A3": 11.5}, "nearest_atom_to_that_site_now_A": 2.02, "Mo_to_that_A": 4.27, "over_the_lowest_form_eV": {"r²SCAN": 0.07}}, {"form": "D", "Mo": {"neighbours_A": {"Si": [2.41, 2.43, 2.43, 2.48, 2.48, 2.56, 2.72], "Ni": [2.8, 2.82, 2.94]}, "next_atom_beyond_those_A": 3.26, "Voronoi_volume_A3": 14.1, "from_the_nearest_Ni_site_A": 0.32, "Bader_charge_e": 0.19}, "emptiest_Ni_site_before_it_was_emptied": {"neighbours_A": {"Si": [2.26, 2.31, 2.31, 2.36, 2.39, 2.39], "Ni": [2.64, 2.64, 2.69, 2.69]}, "next_atom_beyond_those_A": 3.34, "Voronoi_volume_A3": 11.5}, "nearest_atom_to_that_site_now_A": 2.12, "Mo_to_that_A": 2.44, "host_atoms_well_off_their_sites": 1, "over_the_lowest_form_eV": {"r²SCAN": 1.51}}], "main_hops": [{"hop": 1, "between_forms": ["A", "A"], "atoms_that_move_A": [["Mo", 2.26]], "Mo_at_the_top": {"neighbours_A": {"Si": [2.33, 2.33]}, "next_atom_beyond_those_A": 2.58, "Voronoi_volume_A3": 15.3, "Bader_charge_e": 0.27}, "top_over_its_two_ends_eV": {"r²SCAN": [2.02, 2.02]}, "top_over_the_lowest_form_eV": {"r²SCAN": 2.02}}, {"hop": 2, "between_forms": ["A", "D"], "atoms_that_move_A": [["Ni", 2.12]], "Ni_at_the_top": {"neighbours_A": {"Si": [2.08, 2.13, 2.18]}, "next_atom_beyond_those_A": 2.43, "Voronoi_volume_A3": 12.5, "Bader_charge_e": -0.79}, "top_over_its_two_ends_eV": {"r²SCAN": [2.09, 0.58]}, "top_over_the_lowest_form_eV": {"r²SCAN": 2.09}}], "lowest_route_in_any_direction": {"hops_in_a_repeat": 6, "repeat_A": 3.35, "highest_hop": 2, "migration_barrier_eV": {"r²SCAN": 2.09, "PBEsol": 2.11, "RPBE": 1.9}}}], "at_the_boundary": [{"defect": "Mo in place of Ni, with one Ni vacancy", "searched": {"PET-MAD": {"starts": 148, "forms": 167, "paths": 589}, "r²SCAN": {"forms": 34, "paths": 25, "further_tops_looked_at": 31}}, "forms": [{"form": "A", "Mo": {"height_A": 1.23, "neighbours_A": {"Si": [2.39, 2.42, 2.5, 2.51, 2.61, 2.63], "Ni": [2.59, 2.7, 2.78, 2.78, 2.82]}, "next_atom_beyond_those_A": 3.06, "Voronoi_volume_A3": 13.0, "from_the_nearest_Ni_site_A": 0.17, "Bader_charge_e": 0.32}, "emptiest_Ni_site_before_it_was_emptied": {"height_A": 1.3, "neighbours_A": {"Si": [2.31, 2.31, 2.33, 2.34, 2.43, 2.64], "Ni": [2.6, 2.65, 2.67, 2.76, 2.77]}, "next_atom_beyond_those_A": 3.21, "Voronoi_volume_A3": 11.8}, "nearest_atom_to_that_site_now_A": 1.93, "Mo_to_that_A": 3.87, "over_the_lowest_form_eV": {"r²SCAN": 0.0}}, {"form": "B", "Mo": {"height_A": 2.48, "neighbours_A": {"Si": [2.38, 2.43, 2.46, 2.47, 2.52, 2.55], "Ni": [2.75, 2.76, 2.92]}, "next_atom_beyond_those_A": 3.01, "Voronoi_volume_A3": 13.5, "from_the_nearest_Ni_site_A": 0.32, "Bader_charge_e": 0.18}, "emptiest_Ni_site_before_it_was_emptied": {"height_A": 1.33, "neighbours_A": {"Si": [2.28, 2.29, 2.33, 2.35, 2.4, 2.64], "Ni": [2.62, 2.65, 2.66, 2.66, 2.7]}, "next_atom_beyond_those_A": 3.34, "Voronoi_volume_A3": 11.4}, "nearest_atom_to_that_site_now_A": 1.9, "Mo_to_that_A": 2.51, "over_the_lowest_form_eV": {"r²SCAN": 0.41}}, {"form": "C", "Mo": {"height_A": 1.42, "neighbours_A": {"Si": [2.42, 2.42, 2.43, 2.43, 2.47, 2.75, 3.0], "Ni": [2.64, 2.8, 2.8, 2.84]}, "next_atom_beyond_those_A": 3.15, "Voronoi_volume_A3": 13.5, "from_the_nearest_Ni_site_A": 0.27, "Bader_charge_e": 0.21}, "emptiest_Ni_site_before_it_was_emptied": {"height_A": 2.73, "neighbours_A": {"Si": [2.25, 2.29, 2.31, 2.36, 2.39, 2.44], "Ni": [2.66, 2.68, 2.68, 2.76]}, "next_atom_beyond_those_A": 3.25, "Voronoi_volume_A3": 11.6}, "nearest_atom_to_that_site_now_A": 1.88, "Mo_to_that_A": 2.5, "over_the_lowest_form_eV": {"r²SCAN": 0.51}}, {"form": "D", "Mo": {"height_A": 1.27, "neighbours_A": {"Si": [2.37, 2.43, 2.43, 2.46, 2.47, 2.59], "Ni": [2.61, 2.73, 2.74, 2.78]}, "next_atom_beyond_those_A": 3.18, "Voronoi_volume_A3": 12.7, "from_the_nearest_Ni_site_A": 0.17, "Bader_charge_e": 0.15}, "emptiest_Ni_site_before_it_was_emptied": {"height_A": 2.73, "neighbours_A": {"Si": [2.25, 2.29, 2.31, 2.36, 2.39, 2.44], "Ni": [2.66, 2.68, 2.68, 2.76]}, "next_atom_beyond_those_A": 3.25, "Voronoi_volume_A3": 11.6}, "nearest_atom_to_that_site_now_A": 2.0, "Mo_to_that_A": 2.8, "over_the_lowest_form_eV": {"r²SCAN": 0.67}}, {"form": "E", "Mo": {"height_A": 0.95, "neighbours_A": {"Si": [2.43, 2.43, 2.46, 2.52, 2.53, 2.57, 2.73], "Ni": [2.59, 2.61, 2.76, 2.9, 3.01]}, "next_atom_beyond_those_A": 3.62, "Voronoi_volume_A3": 12.9, "from_the_nearest_Ni_site_A": 0.57, "Bader_charge_e": 0.29}, "emptiest_Ni_site_before_it_was_emptied": {"height_A": 0.01, "neighbours_A": {"Si": [2.28, 2.29, 2.3, 2.33, 2.35, 2.4], "Ni": [2.6, 2.62, 2.66, 2.77]}, "next_atom_beyond_those_A": 3.25, "Voronoi_volume_A3": 11.2}, "nearest_atom_to_that_site_now_A": 2.0, "Mo_to_that_A": 2.58, "host_atoms_well_off_their_sites": 1, "over_the_lowest_form_eV": {"r²SCAN": 1.71}}], "main_hops": [{"hop": 1, "between_forms": ["B", "D"], "atoms_that_move_A": [["Mo", 2.65]], "Mo_at_the_top": {"height_A": 1.53, "neighbours_A": {"Si": [2.35, 2.4, 2.52, 2.58, 2.65, 2.73, 2.78], "Ni": [2.63]}, "next_atom_beyond_those_A": 3.05, "Voronoi_volume_A3": 14.7, "Bader_charge_e": 0.22}, "top_over_its_two_ends_eV": {"r²SCAN": [1.71, 1.45]}, "top_over_the_lowest_form_eV": {"r²SCAN": 2.12}}, {"hop": 2, "between_forms": ["one that isn't listed", "one that isn't listed"], "atoms_that_move_A": [["Ni", 2.8]], "Ni_at_the_top": {"height_A": 0.44, "neighbours_A": {"Si": [2.2, 2.23, 2.31, 2.54, 2.6], "Ni": [2.35]}, "next_atom_beyond_those_A": 3.0, "Voronoi_volume_A3": 13.6, "Bader_charge_e": -0.44}, "top_over_the_lowest_form_eV": {"r²SCAN": 2.13}}, {"hop": 3, "between_forms": ["one that isn't listed", "one that isn't listed"], "atoms_that_move_A": [["Ni", 2.75]], "Ni_at_the_top": {"height_A": 1.72, "neighbours_A": {"Si": [2.13, 2.26, 2.36, 2.38, 2.6], "Ni": [2.47]}, "next_atom_beyond_those_A": 2.83, "Voronoi_volume_A3": 13.3, "Bader_charge_e": -0.41}, "top_over_the_lowest_form_eV": {"r²SCAN": 2.19}}, {"hop": 4, "between_forms": ["E", "C"], "atoms_that_move_A": [["Ni", 2.51], ["Mo", 0.81]], "Mo_at_the_top": {"height_A": 0.98, "neighbours_A": {"Si": [2.44, 2.44, 2.49, 2.51, 2.52, 2.53, 2.71], "Ni": [2.61, 2.76, 2.78, 2.83, 2.97]}, "next_atom_beyond_those_A": 3.74, "Voronoi_volume_A3": 13.0, "Bader_charge_e": 0.29}, "top_over_its_two_ends_eV": {"r²SCAN": [0.5, 1.71]}, "top_over_the_lowest_form_eV": {"r²SCAN": 2.21}}, {"hop": 5, "between_forms": ["one that isn't listed", "one that isn't listed"], "atoms_that_move_A": [["Ni", 2.72]], "Ni_at_the_top": {"height_A": 1.88, "neighbours_A": {"Si": [2.15, 2.23, 2.32, 2.44, 2.54], "Ni": [2.51, 2.73]}, "next_atom_beyond_those_A": 2.95, "Voronoi_volume_A3": 13.2, "Bader_charge_e": -0.4}, "top_over_the_lowest_form_eV": {"r²SCAN": 2.22}}], "lowest_route_along_[001]": {"highest_hop": 5, "migration_barrier_eV": {"r²SCAN": 2.22, "PBEsol": 2.15, "RPBE": 1.94}}, "lowest_route_along_[1-10]": {"highest_hop": 5, "migration_barrier_eV": {"r²SCAN": 2.22, "PBEsol": 2.15, "RPBE": 1.94}}}], "result": {"in the perfect crystal": {"migration_barrier_eV": {"r²SCAN": 2.09, "PBEsol": 2.11, "RPBE": 1.9}}, "along [001]": {"migration_barrier_eV": {"r²SCAN": 2.22, "PBEsol": 2.15, "RPBE": 1.94}}, "along [1-10]": {"migration_barrier_eV": {"r²SCAN": 2.22, "PBEsol": 2.15, "RPBE": 1.94}}, "segregation_energy_eV_negative_if_bound": {"r²SCAN": -0.96, "PBEsol": -0.89, "RPBE": -0.85}, "easiest_top_over_the_lowest_state_in_the_perfect_crystal_eV": {"r²SCAN": 1.26, "PBEsol": 1.26, "RPBE": 1.09}, "easiest_direction_less_the_perfect_crystal_eV": {"r²SCAN": 0.13, "PBEsol": 0.04, "RPBE": 0.03}, "agreement": "In r²SCAN the migration barrier is higher along the boundary. In PBEsol and RPBE the difference is within 0.05 eV of zero. They span 0.10 eV, or 77% of the largest.", "with_the_segregation_energy_counted": {"about": "That difference plus the segregation energy is the change in the activation energy of the flux that this defect carries, while it's dilute and in equilibrium with the perfect crystal. A strongly bound one soon fills its sites, and then gains less. Another defect may carry more.", "easiest_direction_less_the_perfect_crystal_eV": {"r²SCAN": -0.84, "PBEsol": -0.85, "RPBE": -0.82}, "agreement": "The methods agree on the sign. In r²SCAN, PBEsol and RPBE that flux has a lower activation energy along the boundary. They span 0.03 eV, or 4% of the largest."}, "log10_rates": {"about": "The common logarithm of (kT/h) exp(−E/kT), per second, with that migration barrier as E. The prefactor is assumed, and entropies and correlation are left out, so it may be off by a few powers of ten. It's for a defect that is already there.", "at_100_C": {"easiest direction": {"r²SCAN": -17.1, "PBEsol": -16.1, "RPBE": -13.3, "spread": 3.8}, "perfect crystal": {"r²SCAN": -15.3, "PBEsol": -15.6, "RPBE": -12.8, "spread": 2.8}}, "at_400_C": {"easiest direction": {"r²SCAN": -3.5, "PBEsol": -2.9, "RPBE": -1.4, "spread": 2.1}, "perfect crystal": {"r²SCAN": -2.5, "PBEsol": -2.7, "RPBE": -1.1, "spread": 1.6}}}}, "structures": {"of": "Mo in place of Ni, with one Ni vacancy, at the boundary, relaxed in r²SCAN", "cell_A": [[5.5689, 6.1081, 0.0], [-5.5689, 6.1081, 0.0], [0.0, 0.0, 25.0817]], "boundary_at_z_A": 12.54, "symbols": "Si Si Si Si Si Si Si Si Si Si Si Si Ni Ni Ni Ni Ni Ni Ni Ni Ni Ni Ni Ni Si Si Si Si Si Si Si Si Si Si Si Si Si Si Si Si Si Si Si Si Si Si Si Si Si Si Si Si Si Si Si Si Si Si Si Si Si Si Si Si Si Si Si Si Si Si Si Si Si Si Si Si Si Si Si Si Si Si Si Si Ni Ni Ni Ni Ni Ni Ni Ni Ni Ni Ni Ni Ni Ni Ni Ni Ni Ni Ni Ni Ni Ni Ni Ni Ni Ni Ni Ni Ni Ni Ni Ni Ni Ni Ni Ni Ni Ni Ni Ni Ni Ni Ni Ni Ni Ni Ni Ni Ni Ni Ni Ni Ni Ni Ni Ni Ni Ni Mo", "lowest_form_A": [[4.61, 3.31, 0.41], [3.81, 0.9, 0.97], [0.95, 5.47, 1.93], [3.74, 2.42, 23.15], [1.02, 3.96, 24.11], [1.82, 0.26, 24.67], [4.61, 9.42, 0.41], [3.81, 7.01, 0.97], [0.95, 11.58, 1.93], [3.74, 8.52, 23.15], [1.02, 10.06, 24.11], [1.82, 6.37, 24.67], [5.26, 5.53, 0.01], [3.11, 4.83, 1.3], [0.39, 1.62, 1.34], [3.17, 4.68, 23.75], [0.33, 1.78, 23.78], [2.47, 2.48, 25.08], [5.26, 11.64, 0.01], [3.11, 10.94, 1.3], [0.39, 7.73, 1.34], [3.17, 10.78, 23.75], [0.33, 7.89, 23.78], [2.47, 8.59, 25.08], [1.89, 3.08, 2.24], [4.67, 1.53, 3.27], [3.71, 5.16, 3.63], [0.95, 3.66, 4.65], [1.87, 1.22, 5.09], [4.63, 5.8, 6.04], [3.68, 3.34, 6.48], [0.95, 1.81, 7.41], [1.89, 5.48, 7.9], [4.66, 4.0, 8.91], [3.77, 1.52, 9.29], [0.9, 6.06, 10.4], [1.68, 3.79, 10.6], [4.58, 2.16, 11.6], [3.79, 5.88, 12.12], [0.98, 2.84, 13.14], [1.78, 5.29, 13.52], [4.61, 0.72, 14.46], [3.73, 3.15, 14.8], [0.9, 4.66, 15.83], [1.83, 0.97, 16.27], [4.63, 2.5, 17.22], [3.71, 4.92, 17.65], [0.93, 0.35, 18.64], [1.85, 2.79, 19.02], [4.63, 4.31, 20.0], [3.73, 0.63, 20.45], [0.94, 2.13, 21.46], [1.87, 4.6, 21.82], [4.67, 0.03, 22.85], [1.89, 9.19, 2.24], [4.66, 7.64, 3.27], [3.73, 11.27, 3.62], [0.94, 9.76, 4.64], [1.85, 7.34, 5.09], [4.66, 11.9, 6.09], [3.72, 9.47, 6.45], [0.93, 7.93, 7.45], [1.8, 11.61, 7.8], [4.61, 10.12, 8.84], [3.69, 7.65, 9.25], [0.82, 12.15, 10.2], [1.91, 9.81, 10.61], [4.74, 8.35, 11.55], [3.98, 11.77, 11.82], [1.0, 8.99, 12.94], [1.96, 11.46, 13.38], [4.61, 6.82, 14.52], [3.69, 9.2, 14.8], [0.93, 10.77, 15.8], [1.83, 7.12, 16.21], [4.6, 8.6, 17.24], [3.71, 11.05, 17.64], [0.92, 6.45, 18.63], [1.85, 8.89, 19.01], [4.63, 10.42, 20.0], [3.72, 6.74, 20.44], [0.94, 8.24, 21.45], [1.88, 10.71, 21.81], [4.67, 6.14, 22.85], [5.22, 3.76, 2.73], [2.46, 0.79, 2.86], [0.35, 5.92, 4.16], [3.13, 2.94, 4.2], [5.23, 1.96, 5.53], [2.44, 5.08, 5.58], [0.36, 4.08, 6.95], [3.15, 1.08, 7.01], [5.28, 0.1, 8.38], [2.46, 3.2, 8.44], [0.28, 2.3, 9.57], [3.19, 5.42, 9.82], [5.29, 4.31, 11.24], [3.11, 3.72, 12.55], [0.26, 0.52, 12.65], [2.42, 1.42, 14.08], [5.26, 4.55, 13.89], [0.33, 2.42, 15.37], [3.1, 5.4, 15.44], [5.21, 0.26, 16.73], [2.44, 3.22, 16.75], [0.34, 4.18, 18.09], [3.13, 1.08, 18.16], [5.23, 2.06, 19.52], [2.44, 5.04, 19.56], [0.34, 6.02, 20.89], [3.13, 2.89, 20.93], [5.24, 3.86, 22.22], [2.43, 0.71, 22.36], [5.23, 9.86, 2.73], [2.46, 6.9, 2.86], [0.34, 12.02, 4.15], [3.13, 9.04, 4.19], [5.23, 8.07, 5.51], [2.45, 11.18, 5.55], [0.31, 10.18, 6.92], [3.13, 7.2, 6.98], [5.2, 6.23, 8.27], [2.43, 9.37, 8.36], [0.39, 8.38, 9.68], [3.09, 11.53, 9.68], [2.48, 7.56, 11.22], [3.18, 9.71, 12.53], [0.34, 6.74, 12.58], [2.45, 7.47, 13.91], [5.18, 10.66, 13.88], [0.35, 8.54, 15.29], [3.13, 11.49, 15.41], [5.22, 6.34, 16.74], [2.43, 9.35, 16.75], [0.34, 10.3, 18.09], [3.11, 7.18, 18.15], [5.23, 8.17, 19.52], [2.44, 11.16, 19.56], [0.34, 12.12, 20.89], [3.13, 8.99, 20.92], [5.24, 9.96, 22.22], [2.43, 6.83, 22.35], [2.27, 1.47, 11.31]], "top_of_the_easiest_route_A": [[4.61, 3.31, 0.41], [3.81, 0.9, 0.97], [0.95, 5.47, 1.93], [3.74, 2.42, 23.15], [1.02, 3.96, 24.11], [1.82, 0.26, 24.67], [4.61, 9.42, 0.41], [3.81, 7.01, 0.97], [0.95, 11.58, 1.93], [3.74, 8.52, 23.15], [1.02, 10.06, 24.11], [1.82, 6.37, 24.67], [5.26, 5.53, 0.01], [3.11, 4.83, 1.3], [0.39, 1.62, 1.34], [3.17, 4.68, 23.75], [0.33, 1.78, 23.78], [2.47, 2.48, 25.08], [5.26, 11.64, 0.01], [3.11, 10.94, 1.3], [0.39, 7.73, 1.34], [3.17, 10.78, 23.75], [0.33, 7.89, 23.78], [2.47, 8.59, 25.08], [1.9, 3.08, 2.25], [4.67, 1.53, 3.27], [3.72, 5.17, 3.64], [0.95, 3.67, 4.67], [1.88, 1.24, 5.11], [4.66, 5.81, 6.08], [3.75, 3.38, 6.46], [0.98, 1.87, 7.47], [1.86, 5.49, 7.96], [4.77, 3.93, 8.81], [3.76, 1.54, 9.31], [0.95, 6.1, 10.35], [1.8, 3.73, 10.65], [4.61, 2.26, 11.59], [3.78, 6.02, 12.34], [1.01, 2.9, 12.97], [1.83, 5.3, 13.74], [4.56, 0.63, 14.5], [3.64, 2.92, 14.81], [1.01, 4.66, 15.92], [1.86, 0.92, 16.21], [4.62, 2.43, 17.22], [3.69, 4.88, 17.54], [0.87, 0.29, 18.58], [1.82, 2.73, 19.04], [4.62, 4.29, 19.96], [3.71, 0.6, 20.44], [0.92, 2.11, 21.45], [1.88, 4.58, 21.8], [4.67, 0.03, 22.85], [1.9, 9.19, 2.24], [4.68, 7.64, 3.28], [3.74, 11.28, 3.64], [0.97, 9.77, 4.62], [1.89, 7.34, 5.11], [4.66, 11.92, 6.08], [3.72, 9.48, 6.47], [0.94, 7.94, 7.45], [1.86, 11.66, 7.86], [4.63, 10.14, 8.93], [3.68, 7.76, 9.26], [0.85, 12.2, 10.31], [1.83, 9.84, 10.64], [4.52, 8.35, 11.58], [3.71, 12.03, 12.21], [0.97, 8.9, 13.05], [1.53, 11.28, 13.4], [4.8, 7.1, 14.43], [3.74, 9.24, 14.84], [0.74, 10.6, 15.64], [1.9, 6.95, 16.11], [4.59, 8.54, 17.22], [3.64, 10.99, 17.59], [0.9, 6.41, 18.64], [1.85, 8.84, 18.98], [4.61, 10.39, 19.99], [3.7, 6.71, 20.41], [0.93, 8.22, 21.44], [1.87, 10.7, 21.8], [4.67, 6.13, 22.84], [5.23, 3.76, 2.73], [2.46, 0.79, 2.87], [0.36, 5.92, 4.17], [3.14, 2.94, 4.2], [5.26, 1.96, 5.52], [2.46, 5.09, 5.6], [0.34, 4.11, 6.98], [3.18, 1.13, 7.02], [5.24, 0.11, 8.36], [2.51, 3.24, 8.4], [0.32, 2.3, 9.72], [2.44, 1.49, 11.19], [5.43, 4.44, 11.67], [3.11, 3.74, 12.54], [0.36, 0.75, 12.47], [2.39, 1.24, 13.86], [0.45, 2.5, 15.41], [4.16, 5.05, 14.42], [5.19, 0.18, 16.75], [2.45, 3.13, 16.81], [0.3, 4.13, 18.08], [3.09, 1.02, 18.18], [5.22, 2.02, 19.51], [2.43, 5.01, 19.54], [0.33, 5.99, 20.89], [3.12, 2.86, 20.92], [5.23, 3.84, 22.2], [2.43, 0.7, 22.36], [5.24, 9.86, 2.74], [2.47, 6.9, 2.87], [0.36, 12.03, 4.17], [3.15, 9.05, 4.2], [5.25, 8.08, 5.56], [2.47, 11.2, 5.57], [0.39, 10.2, 6.88], [3.14, 7.18, 7.05], [5.3, 6.28, 8.3], [2.43, 9.41, 8.36], [0.4, 8.34, 9.68], [3.11, 11.55, 9.82], [2.37, 7.67, 11.31], [5.2, 10.52, 11.26], [3.11, 9.81, 12.59], [0.32, 6.71, 12.61], [2.55, 7.46, 13.91], [5.24, 10.65, 13.91], [0.33, 8.36, 15.31], [3.02, 11.4, 15.35], [5.22, 6.27, 16.61], [2.39, 9.28, 16.72], [0.33, 10.25, 18.06], [3.09, 7.08, 18.06], [5.2, 8.13, 19.51], [2.42, 11.12, 19.53], [0.32, 12.1, 20.87], [3.11, 8.97, 20.92], [5.24, 9.95, 22.22], [2.43, 6.81, 22.34], [3.36, 5.44, 9.99]]}, "run_times": ["search for forms and paths on the learned potential PET-MAD, 2 runs (143 atoms): 53 to 4,659 s each on 16 vCPUs (AMD EPYC, AMD EPYC 9755).", "r²SCAN relaxations of forms, paths and saddles in the DFT code, 22 runs (143 atoms): 13 to 153 s each on one H100.", "force constants on the learned potential PET-MAD, from which DFT's optimiser starts, 17 runs (143 atoms): 36 to 257 s each on 8 vCPUs (AMD EPYC, AMD EPYC 9755, Intel Xeon).", "search for forms and paths on the learned potential PET-MAD, 16 runs (95 to 143 atoms): 2 to 1,366 s each on 8 vCPUs (AMD EPYC, AMD EPYC 9755, Intel Xeon).", "r²SCAN single point, with a search for lower electronic states, in the DFT code, 10 runs (143 atoms): 40 to 58 s each on one H100.", "PBEsol stresses of the perfect crystal, for its lattice, in the DFT code (8 atoms): 54 s on 16 vCPUs (AMD EPYC).", "PBEsol single point, with a search for lower electronic states, in the DFT code, 3 runs (143 atoms): 22 to 34 s each on one H100.", "RPBE stresses of the perfect crystal, for its lattice, in the DFT code (8 atoms): 49 s on 16 vCPUs (AMD EPYC).", "RPBE single point, with a search for lower electronic states, in the DFT code, 3 runs (143 atoms): 20 to 26 s each on one H100.", "r²SCAN single point, with a search for lower electronic states, in the DFT code (144 atoms): 32 s on one H200.", "PBEsol single point, with a search for lower electronic states, in the DFT code (144 atoms): 21 s on one H200.", "RPBE single point, with a search for lower electronic states, in the DFT code (144 atoms): 19 s on one H200.", "r²SCAN relaxations of forms, paths and saddles in the DFT code, 10 runs (95 atoms): 354 to 626 s each on 8 vCPUs (AMD EPYC 9755).", "r²SCAN single point, with a search for lower electronic states, in the DFT code, 7 runs (95 to 96 atoms): 413 to 765 s each on 8 vCPUs (AMD EPYC, AMD EPYC 9755).", "PBEsol single point, with a search for lower electronic states, in the DFT code, 4 runs (95 to 96 atoms): 172 to 255 s each on 8 vCPUs (AMD EPYC, AMD EPYC 9755).", "RPBE single point, with a search for lower electronic states, in the DFT code, 4 runs (95 to 96 atoms): 156 to 285 s each on 8 vCPUs (AMD EPYC, AMD EPYC 9755)."]}